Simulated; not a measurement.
{"formula": "LiCm2OsO6", "space_group": "P2_1/c", "property": "orbital make-up of the electronic states", "method": {"name": "r²SCAN, with Löwdin's projections of the states", "program": "our DFT code", "known_error": "In our tests on 61 crystals, our DFT code and VASP agreed within 0.05 eV on a centre and 1 point on a share nine times in ten, but another choice of orbitals often changes a share by 10 to 60% of itself, and typically moves a centre by 0.1 eV, or by 0.3 for an early metal's d and 0.7 for a metal's p."}, "notes": ["Our DFT code projects the states on free atoms' orbitals, made orthogonal by Löwdin's method, and our own script averages over energy, so counts and shares are approximate.", "A shell's centre is the mean energy of the middle 80% of its filled states, over all its element's atoms, and its marks are the means around their 10% and 90% points. Its count includes its share of the bonds, so a formally empty shell has one too.", "What a shell has below the lowest energy that is counted, as in the 2s bands of N, O and F, is left out, so its count can be short.", "Energies are from the valence-band top, and states are counted down to −12 eV. A shell may have gaps between its marks, so its centre is a mean and needn't be a level. Weight in a distant band can pull a mark far out, and the centre too.", "In reality the 5f states of Cm are much changed by spin–orbit coupling and by correlation, which are left out, so their figures are only a rough guide.", "The shares of the highest filled and the lowest empty state are means over any states that are degenerate with them. Those within 0.3 eV can differ, since a flatter band nearby can outweigh that state.", "The rest of the states lies in shells that aren't named, such as most elements' outer s, or in no orbital, as between the atoms. Most metals' empty p shells aren't projected on, so their neighbours' counts and shares take in part of that weight.", "The d shell of Cm is wide enough to take in part of the neighbours' states, so its weight in the filled states can be too high.", "These states are calculated without spin–orbit coupling, which would split Os 5d.", "The remaining notes are on the crystal's structure and ground state.", "Nearly all the compounds of Cm from which the hull is built are copies of like elements' compounds, so a missing competing phase is likelier than usual.", "The magnetic orders were compared without spin–orbit coupling, which is strong on Os, and can change which is lowest.", "r²SCAN can choose the wrong magnetic order, or give one to a crystal that really has none."], "caution": "The crystal's structure or ground state is in some doubt; see the notes after the results.", "values": {"filled_shells": {"Cm 6d": {"electrons_per_atom": 1.2, "centre_eV": -4.29, "lower_mark_eV": -6.3, "upper_mark_eV": -1.7}, "Cm 5f": {"electrons_per_atom": 7.1, "centre_eV": -1.71, "lower_mark_eV": -3.1, "upper_mark_eV": -1.1}, "Os 5d": {"electrons_per_atom": 5.3, "centre_eV": -4.51, "lower_mark_eV": -6.5, "upper_mark_eV": -0.4}, "O 2p": {"electrons_per_atom": 4.9, "centre_eV": -3.73, "lower_mark_eV": -6.2, "upper_mark_eV": -1.5}}, "shares_within_0.3_eV_of_the_valence_band_top_percent": {"O 2p": 49, "Os 5d": 44, "Cm 5f": 3, "Cm 6d": 2, "the rest": 2}, "shares_within_0.3_eV_of_the_conduction_band_bottom_percent": {"Os 5d": 63, "O 2p": 25, "Cm 6d": 6, "Cm 5f": 3, "the rest": 4}, "shares_of_the_highest_filled_state_percent": {"O 2p": 52, "Os 5d": 43, "Cm 5f": 3, "Cm 6d": 1, "the rest": 1}, "shares_of_the_lowest_empty_state_percent": {"Os 5d": 59, "O 2p": 24, "Cm 6d": 12, "Cm 5f": 2, "the rest": 3}, "other_spins_edge_below_the_valence_band_top_eV": 0.77, "other_spins_edge_above_the_conduction_band_bottom_eV": 2.2, "top_and_bottom_have_opposite_spins": true}, "structure": {"cell": {"a": 5.38, "b": 5.79, "c": 9.433, "beta": 125.52}, "sites": [["Li", "2a", 0, 0, 0], ["Cm", "4e", 0.267, 0.0744, 0.7486], ["Os", "2d", 0.5, 0, 0.5], ["O", "4e", 0.151, 0.0332, 0.2548], ["O", "4e", 0.2489, 0.6832, 0.049], ["O", "4e", 0.3798, 0.2102, 0.056]], "relaxed_in": "r²SCAN", "starting_structure": "a guess, made by putting other elements into another crystal's structure, with its cell estimated from like compounds, by learned potentials and a fit to DFT's volumes"}, "ground_state": {"method": "r²SCAN", "program": "our DFT code", "energy_above_hull_meV_per_atom": 0, "magnetic_order": "ferrimagnetic"}, "notes_on_the_results": {"notes": ["The remaining notes are on the crystal's structure and ground state.", "Without a U, the gap in r²SCAN of a compound with moments on an open d shell can be several times too narrow."]}, "run_times": {"this_property": ["Our DFT code, r²SCAN single point with density of states (20 atoms, 100 k-points, 880-point k-mesh for the density of states, spin-polarised): 3.1 min on 16 vCPUs (Intel Xeon)."]}}